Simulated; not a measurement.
{"material": "Pa-3 RuSe₂(100) on P4/nmm NdOCl(001)", "family": "junctions of semiconductors and insulators", "design": {"substrate": "NdOCl", "film": "RuSe2", "fit": 1}, "method": "One abrupt interface between two stoichiometric slabs in vacuum, at 0 K, with the film strained to the substrate. Indices are on the axes of each space group's standard setting. Each crystal was relaxed beforehand in r²SCAN+rVV10 in VASP. The learned potential PET-MAD ranked its faces and endings, and with D3 chose the arrangement, and but for magnetic metals and some other magnets set the film's thinning and inner displacements and each slab's far face, which DFT holds as they are. r²SCAN+rVV10 in our DFT code (PAW, 480 eV, dipole correction) relaxed up to 6 Å on each side of the interface, and the same atoms of each slab alone, for up to three pairs of endings. The values are those of the pair with the highest work of separation less the cost of its two cuts, which is the potential's less what the bare slabs gain in DFT. Band edges are those of the unstrained bulk crystals in HSE06, plus any spin–orbit shift from r²SCAN in VASP, lined up by the atoms' potentials in each slab's middle, and followed to the interface along any field there.", "check_against_measurements": {"summary": "The valence offsets were compared with published measurements on 103 pairs, whatever face was measured, and the conduction offsets on 40, many of them derived from measured gaps. They were 0.91 and 0.93 eV off (root mean square). Half of the valence offsets were within 0.38 eV, but 19 missed by over 1 eV, and the worst by 3.9 eV. Sorted afterwards, those with a face that is said to be made neutral by a partly filled plane, or with a warning of a field, did no better than predicting no change, and those with a gap of over 6 eV were about 1.2 eV off. The work and the dipole are unchecked. About a fifth of the library was added after this comparison: most of its magnets, ordered alloys and semimetals, every crystal of over 24 atoms, and those with Pr, Nd or a noble gas.", "properties": {"valence offset": {"bar": "missed, with a mean error in a change of 0.92 eV, against a bar of 0.35 and 1.76 for predicting no change", "least_change_taken_as_resolved": "0.95 eV"}, "conduction offset": {"bar": "missed, with a mean error in a change of 0.70 eV, against a bar of 0.35 and 1.42 for predicting no change", "least_change_taken_as_resolved": "0.95 eV"}}}, "warnings": ["The 4f electrons of Nd are held in the core, as for a trivalent atom, by pslibrary's PAW files with an added f projector that was set by agreement with VASP.", "In real NdOCl, 4f levels can lie inside this gap, which may then be narrower by half an eV or more, and neither code has them.", "Nothing tests how far the two crystals would react in time, or whether this interface could be grown. Other faces, endings or oxygen contents can give very different values."], "substrate": {"formula": "NdOCl", "space_group": "P4/nmm", "lattice_lengths_A": [4.031, 4.031, 6.765], "face": "(001)", "cells_in_the_ending": 1, "outer_planes_before_relaxing": "Cl, Nd at 1.3 Å, O₂ at 2.5 Å", "on_the_relaxed_bare_face": "each element's outermost atom lies at a depth of 0.0 Å for Cl, 1.4 Å for Nd and 2.6 Å for O", "hse06_gap_eV": 5.94, "r2scan_rvv10_gap_without_spin_orbit_coupling_eV": 5.06, "spin_orbit_coupling_included": true, "bare_ionisation_energy_eV": 8.0, "bare_electron_affinity_eV": 2.06}, "film": {"formula": "RuSe2", "space_group": "Pa-3", "lattice_lengths_A": [5.957, 5.957, 5.957], "face": "(100)", "cells_in_the_ending": 1, "outer_planes_before_relaxing": "Se₂, Ru₂ at 0.7 Å, Se₂ at 1.4 Å, Se₂ at 3.0 Å", "on_the_relaxed_bare_face": "each element's outermost atom lies at a depth of 0.0 Å for Se and 0.9 Å for Ru", "note": "The lattice lengths are the unstrained crystal's, and the bare levels the strained film's.", "hse06_gap_eV": 1.23, "r2scan_rvv10_gap_without_spin_orbit_coupling_eV": 0.47, "spin_orbit_coupling_included": true, "bare_ionisation_energy_eV": 5.91, "bare_electron_affinity_eV": 4.68}, "fit": "1 cell of RuSe₂(100) on 2 of NdOCl(001), with [001] along [110], in 32.5 Å² and 84 atoms; the film is strained by −4.3% and −4.3% in the plane and +1.9% along its normal", "values": {"valence_offset_eV": 2.3, "conduction_offset_eV": -2.41, "work_of_separation_J_per_m2": 0.94, "shortest_distance_across_A": 2.6, "interface_dipole_eV": 0.2, "alignment": "straddling (type I), with the lower conduction edge in RuSe₂ and the higher valence edge in RuSe₂"}, "standard_errors": {}, "definitions": {"valence_offset_eV": "The film's valence edge less the substrate's.", "conduction_offset_eV": "The film's conduction edge less the substrate's.", "work_of_separation_J_per_m2": "The energy to part the interface into two relaxed slabs, with the film still strained.", "shortest_distance_across_A": "The shortest distance between an atom of the substrate and one of the film.", "interface_dipole_eV": "How far joining raises the film's levels against the substrate's, from where a common vacuum level puts them."}, "search": ["the learned potential PET-MAD, with D3's dispersion, relaxed 32 placings, and has a work of separation of 0.73 J/m² for this one", "NdOCl ends, before relaxing and in one cell of its face, in Cl, Nd at 1.3 Å, O₂ at 2.5 Å", "RuSe₂ ends, before relaxing and in one cell of its face, in Se₂, Ru₂ at 0.7 Å, Se₂ at 1.4 Å, Se₂ at 3.0 Å", "the potential has no spin, and was given La in place of Nd"], "other_endings": [], "bonding": "shortest distance across 2.60 Å (Ru–Cl, the film's atom first); contacts within 1.17 times their covalent radii and 0.7 Å of both atoms' shortest: Ru–Cl 6.2 per nm² at 2.60 Å, Se–Nd 6.2 per nm² at 3.23 Å", "structure": {"cell_A": [[4.031, 4.031, 0.0], [-4.031, 4.031, 0.0], [0.0, 0.0, 57.6]], "symbols": "Cl Nd O O Nd Cl Cl Nd O O Nd Cl Cl Nd O O Nd Cl Cl Nd O O Nd Cl Cl Nd O O Nd Cl Cl Nd O O Nd Cl Se Se Ru Ru Se Se Se Se Ru Ru Se Se Se Se Ru Ru Se Se Se Se Ru Ru Se Se Se Se Ru Ru Se Se Se Se Ru Ru Se Se Se Se Ru Ru Se Se Se Se Ru Ru Se Se", "substrate_atoms": 36, "positions_from_the_learned_potential_A": [[-2.02, 4.03, 6.97], [0.0, 2.02, 8.41], [-4.03, 4.03, 9.65], [-2.01, 6.05, 9.65], [-2.01, 4.03, 10.89], [0.0, 2.02, 12.28], [-2.02, 4.03, 14.01], [0.0, 2.02, 15.34], [0.0, 0.0, 16.53], [2.02, 2.02, 16.53], [-2.02, 4.03, 17.71], [0.0, 2.02, 19.05], [-2.02, 4.03, 20.78], [-0.0, 2.02, 22.14], [-4.03, 4.03, 23.41], [-2.01, 6.05, 23.41], [-2.02, 4.04, 24.63], [-0.19, 2.24, 26.1], [2.02, 4.03, 6.97], [0.0, 6.05, 8.41], [0.0, 4.03, 9.65], [-2.01, 2.02, 9.65], [2.02, 4.03, 10.89], [0.0, 6.05, 12.28], [2.02, 4.03, 14.01], [0.0, 6.05, 15.34], [0.0, 4.03, 16.53], [-2.02, 2.02, 16.53], [2.02, 4.03, 17.71], [0.0, 6.05, 19.05], [2.02, 4.03, 20.78], [0.01, 6.04, 22.14], [0.0, 4.03, 23.39], [-2.01, 2.01, 23.39], [2.03, 4.02, 24.63], [0.23, 5.85, 26.1], [0.58, 5.74, 50.63], [-0.3, 2.59, 50.63], [1.62, 3.71, 49.69], [-2.33, 3.63, 49.69], [-1.28, 5.71, 49.09], [-0.33, 0.73, 49.09], [-2.32, 2.76, 47.54], [0.75, 3.72, 47.54], [-0.3, 1.72, 46.79], [-0.29, 5.75, 46.78], [-2.31, 4.69, 46.02], [2.68, 3.73, 46.02], [0.66, 5.75, 44.5], [-0.29, 2.67, 44.5], [1.72, 3.73, 43.74], [-2.31, 3.73, 43.74], [-1.24, 5.74, 42.98], [-0.3, 0.77, 42.98], [-2.31, 2.78, 41.46], [0.77, 3.73, 41.46], [-0.29, 1.71, 40.7], [-0.29, 5.75, 40.7], [-2.3, 4.68, 39.95], [2.67, 3.74, 39.94], [0.66, 5.75, 38.43], [-0.29, 2.67, 38.43], [1.72, 3.73, 37.67], [-2.31, 3.73, 37.67], [-1.24, 5.74, 36.91], [-0.3, 0.77, 36.91], [-2.31, 2.78, 35.39], [0.77, 3.73, 35.39], [-0.29, 1.71, 34.63], [-0.29, 5.75, 34.63], [-2.3, 4.68, 33.88], [2.67, 3.74, 33.87], [0.66, 5.75, 32.36], [-0.29, 2.67, 32.35], [1.72, 3.73, 31.59], [-2.31, 3.73, 31.59], [-1.24, 5.74, 30.83], [-0.3, 0.77, 30.83], [-2.33, 2.74, 29.31], [0.74, 3.71, 29.31], [-0.3, 1.66, 28.63], [-0.35, 5.73, 28.63], [-2.31, 4.61, 27.86], [2.6, 3.73, 27.86]], "relaxed_positions_A": [[-2.02, 4.03, 6.97], [0.0, 2.02, 8.41], [-4.03, 4.03, 9.65], [-2.01, 6.05, 9.65], [-2.01, 4.03, 10.89], [0.0, 2.02, 12.28], [-2.02, 4.03, 14.01], [0.0, 2.02, 15.34], [0.0, 0.0, 16.53], [2.02, 2.02, 16.53], [-2.02, 4.03, 17.71], [0.0, 2.02, 19.05], [-2.02, 4.03, 20.78], [0.0, 2.01, 22.12], [-4.03, 4.03, 23.34], [-2.02, 6.04, 23.34], [-2.01, 4.02, 24.5], [-0.19, 2.27, 25.92], [2.02, 4.03, 6.97], [0.0, 6.05, 8.41], [0.0, 4.03, 9.65], [-2.01, 2.02, 9.65], [2.02, 4.03, 10.89], [0.0, 6.05, 12.28], [2.02, 4.03, 14.01], [0.0, 6.05, 15.34], [0.0, 4.03, 16.53], [-2.02, 2.02, 16.53], [2.02, 4.03, 17.71], [0.0, 6.05, 19.05], [2.02, 4.03, 20.78], [-0.0, 6.05, 22.12], [-0.0, 4.03, 23.29], [-2.02, 2.01, 23.29], [2.01, 4.04, 24.5], [0.26, 5.86, 25.92], [0.58, 5.75, 50.44], [-0.3, 2.59, 50.44], [1.63, 3.72, 49.5], [-2.33, 3.64, 49.5], [-1.28, 5.71, 48.9], [-0.33, 0.73, 48.9], [-2.32, 2.77, 47.35], [0.75, 3.73, 47.34], [-0.29, 1.72, 46.59], [-0.29, 5.75, 46.59], [-2.31, 4.69, 45.82], [2.68, 3.74, 45.82], [0.66, 5.76, 44.3], [-0.29, 2.67, 44.3], [1.72, 3.74, 43.54], [-2.31, 3.74, 43.54], [-1.24, 5.75, 42.79], [-0.29, 0.77, 42.79], [-2.31, 2.79, 41.27], [0.78, 3.73, 41.27], [-0.29, 1.72, 40.51], [-0.29, 5.75, 40.51], [-2.3, 4.69, 39.75], [2.67, 3.74, 39.75], [0.66, 5.76, 38.23], [-0.29, 2.67, 38.23], [1.72, 3.74, 37.47], [-2.31, 3.74, 37.47], [-1.24, 5.75, 36.72], [-0.29, 0.77, 36.72], [-2.31, 2.79, 35.2], [0.78, 3.73, 35.2], [-0.29, 1.72, 34.44], [-0.29, 5.75, 34.44], [-2.3, 4.69, 33.68], [2.67, 3.74, 33.68], [0.65, 5.76, 32.17], [-0.29, 2.67, 32.17], [1.72, 3.74, 31.4], [-2.31, 3.73, 31.41], [-1.25, 5.75, 30.65], [-0.3, 0.76, 30.65], [-2.33, 2.75, 29.13], [0.73, 3.71, 29.13], [-0.31, 1.67, 28.45], [-0.35, 5.73, 28.45], [-2.3, 4.62, 27.66], [2.61, 3.74, 27.66]], "largest_force_eV_per_A": 0.038}, "run_times": ["structure search with the learned potential PET-MAD and D3 (84 atoms): 152 s on 16 vCPUs (AMD EPYC).", "r²SCAN+rVV10 potentials and edges of a bulk crystal in our DFT code, 2 runs (6 to 12 atoms): 5 to 6 s each on 16 vCPUs (AMD EPYC).", "HSE06 band edges of a bulk crystal in our DFT code (6 atoms): 30 s on 16 vCPUs (Intel Xeon).", "HSE06 band edges of a bulk crystal in our DFT code (12 atoms): 13 s on 16 vCPUs (AMD EPYC).", "r²SCAN+rVV10 relaxation of a slab in our DFT code, 3 runs (36 to 84 atoms): 97 to 385 s each on 16 vCPUs (AMD EPYC, Intel Xeon).", "r²SCAN+rVV10 single point of a slab in our DFT code, 3 runs (36 to 84 atoms): 26 to 142 s each on 16 vCPUs (AMD EPYC, Intel Xeon)."]}